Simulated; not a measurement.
{"property": "segregation of a dopant, solute or vacancy to a planar fault", "host": "Cu", "host_structure": "fcc", "fault": "top of the slip by 1/6[1 1 -2] on (1 1 1)", "guest": "Ag on a site of Cu", "series": ["Guests on sites of Cu at the top of the slip by 1/6[1 1 -2] on (1 1 1) in fcc Cu"], "definition": "A segregation energy is that of the cell with the guest at a site, less that with it at the reference, 11.4 Å from the fault's middle. A negative one means that the fault binds the guest. The crystal has slipped by 0.53 of the vector, where its energy is highest, so a negative one lowers the barrier to slip.", "method": "r²SCAN, with plane waves and PAW, in a fixed periodic cell of 132 sites, in which the faults lie 23 Å apart and the guest 8.8 Å from its images. The learned potential PET-MAD, which knows no charge, relaxed 15 starts, with the guest or its neighbours pushed off each site. r²SCAN relaxed every atom, from each ideal site, keeping each start's symmetry, with each atomic plane's centre held sideways. The plane waves faded out smoothly about a cutoff of 450 eV, with Gaussian smearing of 0.2 eV, and energies are taken to zero width. It was relaxed on 4×4×1 k-points, and its energy is on 7×7×2. The DFT code's search for lower electronic states ran on each final structure, on the coarser mesh, and included magnetic ones. PBEsol and RPBE repeated the main sites as single points on r²SCAN's structures, at 360 and 360 eV. The structures were scaled by 0.997 for PBEsol and 1.027 for RPBE, which brings the pure host to that functional's own volume. There is no spin–orbit coupling, and no vibration or temperature. Neighbours are listed out to 3.08 Å, or to 1.22 times the nearest one's distance if that is more.", "known_errors": "These segregation energies haven't been checked against measurements. Wider or longer cells, or denser k-meshes, moved the energies of ten substitutional solutes in nonmagnetic elemental metals by 0.005 eV (5%) on average, and at most by 0.02. Larger cells weren't tried in compounds. A search with three times the starts and no symmetry changed one of 13 cases drawn at random, none of them an interstitial, by over 0.01 eV. That was Ni in TiN, by 0.06, which can leave its site in several directions. A metal's expansion is an estimate, corrected by the finer mesh's stress and a guessed stiffness, and can differ by 0.05 Å from its relaxed structure's.", "segregation_energy_on_the_site_nearest_the_fault's_middle_eV": {"r2SCAN": -0.07, "PBEsol": -0.068, "RPBE": -0.059}, "agreement": "The methods agree on the sign. They span 0.011, or 17% of their mean size.", "sites": [{"height_ang": -1.06, "segregation_energy_eV": {"r2SCAN": -0.07, "PBEsol": -0.068, "RPBE": -0.059}, "r2SCAN": {"without_the_guest": {"neighbours_ang": "2 Cu at 2.471, 9 Cu at 2.529, 1 Cu at 3.018, 1 Cu at 3.081", "bader_charge_e": 0.0}, "neighbours_ang": "2 Cu at 2.546, 2 Cu at 2.575, 4 Cu at 2.596, 3 Cu at 2.613, 1 Cu at 2.993, 1 Cu at 3.055", "move_off_the_site_ang": 0.03, "bader_charge_e": -0.17, "segregation_on_the_coarser_mesh_eV": -0.069}}, {"height_ang": -3.13, "segregation_energy_eV": {"r2SCAN": -0.006, "PBEsol": -0.005, "RPBE": -0.004}, "r2SCAN": {"without_the_guest": {"neighbours_ang": "12 Cu at 2.529", "bader_charge_e": 0.0}, "neighbours_ang": "6 Cu at 2.584, 6 Cu at 2.600", "move_off_the_site_ang": 0.0, "bader_charge_e": -0.17, "segregation_on_the_coarser_mesh_eV": -0.004}}, {"height_ang": -5.19, "segregation_energy_eV": {"r2SCAN": -0.001}, "r2SCAN": {"without_the_guest": {"neighbours_ang": "12 Cu at 2.528", "bader_charge_e": 0.0}, "neighbours_ang": "6 Cu at 2.584, 6 Cu at 2.597", "move_off_the_site_ang": 0.0, "bader_charge_e": -0.17, "segregation_on_the_coarser_mesh_eV": 0.002}}, {"height_ang": -9.32, "segregation_energy_eV": {"r2SCAN": 0.0}, "r2SCAN": {"without_the_guest": {"neighbours_ang": "12 Cu at 2.528", "bader_charge_e": 0.0}, "neighbours_ang": "6 Cu at 2.584, 6 Cu at 2.597", "move_off_the_site_ang": 0.0, "bader_charge_e": -0.17, "segregation_on_the_coarser_mesh_eV": 0.0}}, {"height_ang": -11.39, "role": "the reference", "stands_at_eV": 0.0, "r2SCAN": {"without_the_guest": {"neighbours_ang": "12 Cu at 2.528", "bader_charge_e": 0.0}, "neighbours_ang": "6 Cu at 2.584, 6 Cu at 2.597", "move_off_the_site_ang": 0.0, "bader_charge_e": -0.17}}], "change_in_the_fault's_energy_for_each_percent_of_those_sites_mJ_per_m2": {"about": "It's an estimate for dilute guests spread at random, with no segregation. One part sums the energies on the 6 atomic planes of Cu nearest the fault, and is uncertain by about 0.9, from the reference alone. The other is from the fault's own stress, as each per cent changes the lattice by +0.181%, taken as alike along all axes.", "r2SCAN": -2.9, "its_parts": {"from_the_sites": -4.4, "from_the_lattice": 1.5}}, "relaxation_volume_at_the_reference_from_the_cell's_pressure_r2SCAN_ang3": 6.2, "clean_fault_r2SCAN": {"energy_mJ_per_m2": 187, "expansion_along_the_normal_ang": 0.06, "volume_for_each_site_ang3": 11.46}, "perfect_crystal_r2SCAN": {"space_group": "Fm-3m (225)", "unstrained_cell_to_which_the_indices_refer": {"a_ang": 3.576, "b_ang": 3.576, "c_ang": 3.576, "alpha": 90.0, "beta": 90.0, "gamma": 90.0}, "bulk_modulus_at_fixed_shape_and_sites_GPa": 162}, "structures_r2SCAN": {"about": "The atoms are those nearest the guest, in Å from it, with z along the fault's normal.", "cell_ang": [[7.585, -4.379, 0.0], [0.0, 8.759, 0.0], [-0.594, -0.343, 22.775]], "at_a_height_of_-1.06_ang": ["Ag 0.000 0.000 0.000", "Cu -0.614 1.152 2.186", "Cu 0.691 -1.107 2.186", "Cu 1.293 -2.227 -0.015", "Cu -1.282 2.233 -0.015", "Cu -1.307 -2.242 -0.037", "Cu -2.595 -0.011 -0.037", "Cu 1.303 2.245 -0.040", "Cu 2.596 0.006 -0.040", "Cu 0.002 1.491 -2.146", "Cu 1.292 -0.744 -2.146", "Cu -1.290 -0.745 -2.148", "Cu -1.852 -1.069 2.094", "Cu 1.929 1.114 2.091", "Cu 0.002 -2.908 -2.097", "Cu -2.517 1.456 -2.097", "Cu 2.522 1.456 -2.109", "Cu -0.588 -3.262 2.099", "Cu -3.119 1.122 2.099", "Cu 3.198 -1.073 2.099", "Cu 0.670 3.306 2.099", "Cu -0.598 -0.345 4.190", "Cu -1.865 3.320 2.112", "Cu 1.943 -3.275 2.112", "Cu 0.003 -4.375 -0.030", "Cu -3.788 2.190 -0.030", "Cu 3.790 2.188 -0.039", "Cu -1.259 3.659 -2.104", "Cu 2.539 -2.920 -2.104", "Cu 3.805 -0.738 -2.111"], "at_the_reference": ["Ag 0.000 0.000 0.000", "Cu 1.292 2.238 0.000", "Cu 2.584 0.000 0.000", "Cu -1.292 -2.238 0.000", "Cu 1.292 -2.238 0.000", "Cu -2.584 0.000 0.000", "Cu -1.292 2.238 0.000", "Cu -1.294 0.747 2.124", "Cu 0.000 1.495 -2.124", "Cu 0.000 -1.495 2.124", "Cu 1.294 -0.747 -2.124", "Cu -1.294 -0.747 -2.124", "Cu 1.294 0.747 2.124", "Cu -2.521 -1.455 2.070", "Cu 2.521 1.455 -2.070", "Cu 2.521 -1.455 2.070", "Cu 0.000 -2.911 -2.070", "Cu 0.000 2.911 2.070", "Cu -2.521 1.455 -2.070", "Cu 3.793 2.190 0.000", "Cu 0.000 4.379 0.000", "Cu 3.793 -2.190 0.000", "Cu 3.803 -0.737 -2.077", "Cu -2.540 2.925 2.077", "Cu -1.263 3.662 -2.077", "Cu -1.263 -3.662 2.077", "Cu 1.263 3.662 -2.077", "Cu 1.263 -3.662 2.077", "Cu 2.540 -2.925 -2.077", "Cu -3.803 0.737 2.077"]}, "run_times": ["r²SCAN relaxation of the perfect crystal, in the DFT code (1 atoms): 12 s on 8 vCPUs (AMD EPYC).", "r²SCAN single points of the perfect crystal, in the DFT code (11 atoms): 170 s on 8 vCPUs (AMD EPYC).", "r²SCAN relaxations and single points along a slip, in the DFT code, 2 runs (11 atoms): 108 to 1,056 s each on 16 vCPUs (AMD EPYC).", "a search of a guest's sites and forms on the learned potential PET-MAD (132 atoms): 46 s on 16 vCPUs (Intel Xeon).", "r²SCAN runs of the wide cell without a guest, in the DFT code, 2 runs (132 atoms): 105 to 477 s each on 16 vCPUs (AMD EPYC).", "r²SCAN relaxation and single point of a guest at one site, in the DFT code, 5 runs (132 atoms): 776 to 1,283 s each on 16 vCPUs (AMD EPYC).", "PBEsol search for the perfect crystal's volume, in the DFT code (1 atoms): 4 s on 8 vCPUs (AMD EPYC).", "PBEsol single points on r²SCAN's structures, in the DFT code, 3 runs (132 atoms): 299 to 426 s each on 16 vCPUs (AMD EPYC).", "RPBE search for the perfect crystal's volume, in the DFT code (1 atoms): 6 s on 8 vCPUs (AMD EPYC).", "RPBE single points on r²SCAN's structures, in the DFT code, 3 runs (132 atoms): 256 to 396 s each on 16 vCPUs (AMD EPYC)."]}